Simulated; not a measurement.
{"series": "Diffusion of C along the Σ13 (431)[-111] symmetric tilt boundary of metals", "what_changes": "the host", "about": "These values are gathered from the members' own records, and the series may have further members that aren't given here. A pair of members is compared in the methods that have both. The methods disagree on it if two put it in opposite orders, each by more than any stated margin, and it's otherwise too close to tell if one is within that margin. Signs are counted likewise. A percentage is null where the mean size is within the margin. Agreement between methods doesn't show that they're right.", "quantities": [{"quantity": "activation energy in the easiest direction, in eV", "methods_and_checks": ["r²SCAN forms and saddles in the DFT code, from a learned potential's search, with the other methods as single points on those structures, scaled to their own lattices. They're at 0 K, with one defect in a small periodic cell. Each activation energy counts from the lowest state in its own cell, so a boundary that binds the mover can have a higher one than the crystal and still carry more. H, B, C, N and O were made to travel only as interstitials. This sort missed its lab check, of activation energies in metals. Differences between guests in one metal were off by 0.41 eV, or 148% of their measured size. Differences between metals' self-diffusion were off by 0.50 eV, or 54% of their measured size. Most guests' measurements are of the triple product, which includes segregation, and were compared with the route's top over the guest in the perfect crystal. The median of three of our higher-energy boundaries stood for a polycrystal. Each was taken in its easiest direction, though a real polycrystal needs the harder ones too."], "members": [{"member": "Cu (fcc)", "r²SCAN": 0.84, "PBEsol": 0.91, "RPBE": 0.7}, {"member": "Mo (bcc)", "r²SCAN": 0.63, "PBEsol": 0.71, "RPBE": 0.65}, {"member": "W (bcc)", "r²SCAN": 0.68, "PBEsol": 0.75, "RPBE": 0.74}], "agreement": {"margin": 0.05, "all methods": {"on_each_member's_sign": {"agree": 3, "disagree": 0}, "on_each_pair's_order": {"agree": 0, "disagree": 0, "too_close_to_tell": 3}}, "PBEsol against r²SCAN": {"on_each_member's_sign": {"agree": 3, "disagree": 0}, "on_each_pair's_order": {"agree": 2, "disagree": 0, "too_close_to_tell": 1}, "mean_difference": 0.0733, "mean_absolute_difference_as_percent_of_the_mean_size": 10.2, "mean_absolute_difference_in_changes_between_members_as_percent_of_their_mean_size": 4.8}, "RPBE against r²SCAN": {"on_each_member's_sign": {"agree": 3, "disagree": 0}, "on_each_pair's_order": {"agree": 0, "disagree": 0, "too_close_to_tell": 3}, "mean_difference": -0.02, "mean_absolute_difference_as_percent_of_the_mean_size": 10.2, "mean_absolute_difference_in_changes_between_members_as_percent_of_their_mean_size": 95.2}}}, {"quantity": "segregation energy of the lowest state, in eV (negative where it's bound)", "methods_and_checks": ["r²SCAN forms and saddles in the DFT code, from a learned potential's search, with the other methods as single points on those structures, scaled to their own lattices. They're at 0 K, with one defect in a small periodic cell. Each activation energy counts from the lowest state in its own cell, so a boundary that binds the mover can have a higher one than the crystal and still carry more. H, B, C, N and O were made to travel only as interstitials. This sort missed its lab check, of activation energies in metals. Differences between guests in one metal were off by 0.41 eV, or 148% of their measured size. Differences between metals' self-diffusion were off by 0.50 eV, or 54% of their measured size. Most guests' measurements are of the triple product, which includes segregation, and were compared with the route's top over the guest in the perfect crystal. The median of three of our higher-energy boundaries stood for a polycrystal. Each was taken in its easiest direction, though a real polycrystal needs the harder ones too."], "members": [{"member": "Cu (fcc)", "r²SCAN": -0.86, "PBEsol": -0.9, "RPBE": -0.61}, {"member": "Mo (bcc)", "r²SCAN": -1.77, "PBEsol": -1.77, "RPBE": -1.58}, {"member": "W (bcc)", "r²SCAN": -2.33, "PBEsol": -2.28, "RPBE": -2.14}], "agreement": {"margin": 0.05, "all methods": {"on_each_member's_sign": {"agree": 3, "disagree": 0}, "on_each_pair's_order": {"agree": 3, "disagree": 0}}, "PBEsol against r²SCAN": {"on_each_member's_sign": {"agree": 3, "disagree": 0}, "on_each_pair's_order": {"agree": 3, "disagree": 0}, "mean_difference": 0.00333, "mean_absolute_difference_as_percent_of_the_mean_size": 1.8, "mean_absolute_difference_in_changes_between_members_as_percent_of_their_mean_size": 6.1}, "RPBE against r²SCAN": {"on_each_member's_sign": {"agree": 3, "disagree": 0}, "on_each_pair's_order": {"agree": 3, "disagree": 0}, "mean_difference": 0.21, "mean_absolute_difference_as_percent_of_the_mean_size": 12.7, "mean_absolute_difference_in_changes_between_members_as_percent_of_their_mean_size": 4.1}}}, {"quantity": "activation energy in the easiest direction less the perfect crystal's, in eV", "methods_and_checks": ["r²SCAN forms and saddles in the DFT code, from a learned potential's search, with the other methods as single points on those structures, scaled to their own lattices. They're at 0 K, with one defect in a small periodic cell. Each activation energy counts from the lowest state in its own cell, so a boundary that binds the mover can have a higher one than the crystal and still carry more. H, B, C, N and O were made to travel only as interstitials. This sort missed its lab check, of activation energies in metals. Differences between guests in one metal were off by 0.41 eV, or 148% of their measured size. Differences between metals' self-diffusion were off by 0.50 eV, or 54% of their measured size. Most guests' measurements are of the triple product, which includes segregation, and were compared with the route's top over the guest in the perfect crystal. The median of three of our higher-energy boundaries stood for a polycrystal. Each was taken in its easiest direction, though a real polycrystal needs the harder ones too."], "members": [{"member": "Cu (fcc)", "r²SCAN": -0.32, "PBEsol": -0.29, "RPBE": -0.35}, {"member": "Mo (bcc)", "r²SCAN": -0.69, "PBEsol": -0.63, "RPBE": -0.59}, {"member": "W (bcc)", "r²SCAN": -0.93, "PBEsol": -0.81, "RPBE": -0.73}], "agreement": {"margin": 0.05, "all methods": {"on_each_member's_sign": {"agree": 3, "disagree": 0}, "on_each_pair's_order": {"agree": 3, "disagree": 0}}, "PBEsol against r²SCAN": {"on_each_member's_sign": {"agree": 3, "disagree": 0}, "on_each_pair's_order": {"agree": 3, "disagree": 0}, "mean_difference": 0.07, "mean_absolute_difference_as_percent_of_the_mean_size": 10.8, "mean_absolute_difference_in_changes_between_members_as_percent_of_their_mean_size": 14.8}, "RPBE against r²SCAN": {"on_each_member's_sign": {"agree": 3, "disagree": 0}, "on_each_pair's_order": {"agree": 3, "disagree": 0}, "mean_difference": 0.09, "mean_absolute_difference_as_percent_of_the_mean_size": 17.0, "mean_absolute_difference_in_changes_between_members_as_percent_of_their_mean_size": 37.7}}}, {"quantity": "activation energy of that mover's dilute flux in the easiest direction less the perfect crystal's, in eV (with the segregation energy counted)", "methods_and_checks": ["r²SCAN forms and saddles in the DFT code, from a learned potential's search, with the other methods as single points on those structures, scaled to their own lattices. They're at 0 K, with one defect in a small periodic cell. Each activation energy counts from the lowest state in its own cell, so a boundary that binds the mover can have a higher one than the crystal and still carry more. H, B, C, N and O were made to travel only as interstitials. This sort missed its lab check, of activation energies in metals. Differences between guests in one metal were off by 0.41 eV, or 148% of their measured size. Differences between metals' self-diffusion were off by 0.50 eV, or 54% of their measured size. Most guests' measurements are of the triple product, which includes segregation, and were compared with the route's top over the guest in the perfect crystal. The median of three of our higher-energy boundaries stood for a polycrystal. Each was taken in its easiest direction, though a real polycrystal needs the harder ones too."], "members": [{"member": "Cu (fcc)", "r²SCAN": -1.18, "PBEsol": -1.19, "RPBE": -0.96}, {"member": "Mo (bcc)", "r²SCAN": -2.46, "PBEsol": -2.4, "RPBE": -2.17}, {"member": "W (bcc)", "r²SCAN": -3.25, "PBEsol": -3.09, "RPBE": -2.87}], "agreement": {"margin": 0.05, "all methods": {"on_each_member's_sign": {"agree": 3, "disagree": 0}, "on_each_pair's_order": {"agree": 3, "disagree": 0}}, "PBEsol against r²SCAN": {"on_each_member's_sign": {"agree": 3, "disagree": 0}, "on_each_pair's_order": {"agree": 3, "disagree": 0}, "mean_difference": 0.07, "mean_absolute_difference_as_percent_of_the_mean_size": 3.3, "mean_absolute_difference_in_changes_between_members_as_percent_of_their_mean_size": 8.2}, "RPBE against r²SCAN": {"on_each_member's_sign": {"agree": 3, "disagree": 0}, "on_each_pair's_order": {"agree": 3, "disagree": 0}, "mean_difference": 0.297, "mean_absolute_difference_as_percent_of_the_mean_size": 12.9, "mean_absolute_difference_in_changes_between_members_as_percent_of_their_mean_size": 7.7}}}]}